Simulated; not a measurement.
{"formula": "Li4(O2)9", "space_group": "P2_1/c", "property": "magnetic ordering temperature, exchange couplings and magnons", "method": {"name": "r²SCAN linear response, with a classical Monte Carlo", "program": "The DFT code and UppASD 6.0.2", "known_error": "Our tests had too few crystals with such spins to give its error."}, "notes": ["These values belong to the calculated collinear order, which may well not be the real one, and another order would have others.", "The spins are turned slightly, with all the electrons free to relax, and the energy is mapped on E = −Σ J e·e over pairs of unit vectors, so a positive J favours parallel spins.", "The response is on a k-mesh of 48 points, with 452 empty bands and a smearing of 0.05 eV.", "The Curie–Weiss temperature is much rougher than an ordering temperature, and can have the wrong sign where couplings compete.", "An element's sites are numbered as they come in the structure.", "The remaining notes are on the crystal's structure and ground state.", "Where the moments lie on non-metals, the gap in r²SCAN can be far narrower than a hybrid functional's.", "r²SCAN can choose the wrong magnetic order, or give one to a crystal that really has none."], "caution": "Some of these results are doubtful; see the notes after them.", "values": {"curie_temperature_K": null}, "structure": {"cell": {"a": 4.718, "b": 12.468, "c": 11.308, "beta": 110.67}, "sites": [["Li", "4e", 0.0414, 0.1179, 0.1938], ["Li", "4e", 0.2861, 0.5498, 0.0978], ["O", "4e", -0.0723, 0.2148, 0.4844], ["O", "4e", 0.1924, 0.767, 0.9542], ["O", "4e", 0.051, 0.4984, 0.4571], ["O", "4e", 0.1318, 0.0035, 0.4191], ["O", "4e", 0.2751, 0.4557, 0.8487], ["O", "4e", 0.335, 0.6207, 0.2688], ["O", "4e", 0.2349, 0.1839, 0.8022], ["O", "4e", 0.4156, 0.1309, 0.7739], ["O", "4e", 0.4091, 0.1483, 0.148]], "relaxed_in": "r²SCAN", "starting_structure": "a guess, made by putting other elements into another crystal's structure, and relaxing or resizing it with learned potentials"}, "ground_state": {"method": "r²SCAN", "program": "dft", "energy_above_hull_meV_per_atom": 93, "magnetic_order": "ferromagnetic", "kind_of_order_is_decided_in_this_method": false}, "notes_on_the_results": {"notes": ["None of the figures below is given as a value, since its spins lie on molecules or small clusters, whose atoms turn together, and the model takes each atom for a spin of its own.", "In this calculation it is an insulator. That is judged on a k-mesh, between whose points so narrow a gap may close. Its spins are O1 0.93, O2 0.91, O3 0.91, O4 0.53, O5 0.49, O6 0.53, O7 0.98, O8 0.99 and O9 0.72 μB, as the DFT code shares out the whole cell's spin among its atoms, which gives them much of what they induce around them.", "The chief couplings in meV, each with the first atom's number of such neighbours: O7–O8 +966.1 (1 at 1.21 Å); O1–O2 +806.0 (1 at 1.23 Å); O3–O3 +789.2 (1 at 1.23 Å); O6–O9 +388.0 (1 at 1.29 Å); O4–O5 +257.3 (1 at 1.32 Å); O4–O4 +0.6 (1 at 2.55 Å); O2–O9 +6.3 (1 at 2.74 Å), +6.7 (1 at 2.86 Å); O3–O9 +11.3 (1 at 2.79 Å); O1–O6 +3.6 (1 at 2.93 Å); O1–O8 −2.8 (1 at 3.43 Å); O2–O5 −1.6 (1 at 4.58 Å).", "All of one atom's couplings add up to: O1 +810, O2 +818, O3 +805, O4 +257, O5 +259, O6 +401, O7 +967, O8 +961, O9 +426 meV. The model fades them out between 7 and 14 Å, and each sum is of the faded ones, though the chief couplings are given whole.", "Cooled in UppASD, the model ends in a spiral or canted state, 0.78 meV per spin below this order. That gain is 0.2% of the cooled state's energy. In that state the O1–O6 pairs at 2.93 Å that are parallel in this order have a mean cosine of −0.60, and the O2–O9 pairs at 4.47 Å that are parallel in this order have a mean cosine of −0.60.", "In a classical Monte Carlo (UppASD) it is disordered even at a twenty-fifth of the 3740 K of mean field, so no ordering temperature or magnons are given. Its couplings of over a twentieth of the strongest join the spins only into small groups. The Curie–Weiss temperature is +2920 K.", "With the same couplings, quantum spins that all had one S would have mean-field and Curie–Weiss temperatures (S + 1)/S times as large as these classical ones. But the model's moments differ in size, and if the real spins do too, no such factor holds.", "The remaining notes are on the crystal's structure and ground state.", "The crystal's relaxation moved far from the starting structure.", "The magnetic order is undecided, since the lowest states are too close to rank with confidence.", "The gap depends on the order: in r²SCAN and on the same k-points, another state, with opposed spins and no net moment, has a gap that is 0.20 eV wider."]}, "run_times": {"this_property": ["r²SCAN single point (44 atoms, 36 k-points, spin-polarised, light settings): 21 s on 16 vCPUs (AMD EPYC).", "r²SCAN single point with exchange couplings (44 atoms, 48 k-points, spin-polarised): 83 min on 16 vCPUs (AMD EPYC).", "UppASD, classical Heisenberg Monte Carlo temperature scan with the model's ground state (36 spins and 11,966 couplings per cell, supercells of some thousands of spins): 37 s on 16 vCPUs (AMD EPYC).", "Together these used 22 vCPU-hours."]}}